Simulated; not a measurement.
{"material": "amorphous Si₄₈Sr₄₇Ti₅ oxynitride with 39% N", "family": "silicate, aluminate and oxynitride glasses", "design": {"Al": 0, "Mg": 0, "Sr": 47, "La": 0, "Y": 0, "Sc": 0, "Ta": 0, "Ti": 5, "nitrogen": 39}, "nominal_atomic_percent": {"Si": 21.05, "Sr": 20.61, "Ti": 2.19, "O": 34.25, "N": 21.9}, "method": "One small cell of this glass, which a learned potential quenched from the melt. r²SCAN in the DFT code relaxed the atoms without spin, in a cell whose volume the potential had set, and HSE06 was run on the result. A gap lies between a cell's highest filled and lowest empty levels at Γ, so tail and defect states count. The formation energy is from the elements' crystals and O₂ and N₂ molecules, with no correction. The quench is many orders of magnitude faster than any real melt's, and the glass has no hydrogen or pores, so a deposited film may be denser or lighter. This composition may crystallise, unmix or lose nitrogen when it is really melted.", "check_against_measurements": "None of these values has been checked against measurements.", "atoms_in_the_cell": {"N": 18, "O": 28, "Si": 17, "Sr": 17, "Ti": 2}, "shows_crystalline_order": false, "formation_energy_ev_per_atom": -2.354, "r2scan_gap_ev": 2.541, "hse06_gap_ev": 3.683, "relaxation": {"converged": true, "steps": 7, "energy_change_ev": -0.196, "largest_force_left_ev_per_angstrom": 0.046}, "structure_from_the_learned_potential": {"cubic_cell_side_angstrom": 10.707, "positions_angstrom": {"N": [[1.375, 2.53, 5.266], [5.483, 2.062, 1.53], [3.384, 0.266, 1.014], [10.34, 7.45, 1.871], [3.879, 7.343, 8.642], [0.504, 0.023, 1.72], [1.148, 0.096, 6.839], [10.439, 5.87, 6.758], [3.754, 9.869, 7.522], [7.955, 8.249, 3.227], [1.403, 8.037, 7.343], [3.125, 3.371, 3.246], [2.668, 0.65, 3.499], [2.171, 8.605, 2.504], [7.125, 2.238, 6.477], [7.763, 9.038, 0.498], [5.635, 0.001, 10.295], [5.892, 10.049, 2.389]], "O": [[3.753, 3.514, 0.292], [8.088, 10.373, 8.875], [10.169, 7.963, 4.892], [9.303, 7.459, 8.846], [2.488, 9.093, 5.164], [6.148, 8.585, 8.878], [1.848, 5.64, 8.787], [9.834, 1.962, 6.761], [6.223, 4.587, 0.683], [9.186, 4.813, 9.111], [9.417, 2.227, 1.58], [4.8, 4.254, 6.876], [4.192, 1.917, 5.339], [1.963, 5.99, 1.641], [5.834, 2.904, 9.435], [8.794, 2.245, 4.302], [8.525, 10.642, 5.404], [5.914, 7.321, 1.568], [5.629, 8.291, 6.41], [4.058, 7.172, 3.985], [9.118, 5.717, 3.574], [1.627, 6.673, 4.836], [10.504, 1.384, 10.079], [1.632, 7.869, 10.414], [1.618, 2.624, 7.941], [6.319, 4.276, 4.462], [1.307, 2.634, 1.209], [7.786, 6.063, 7.183]], "Si": [[9.406, 7.344, 3.317], [0.886, 1.763, 6.745], [6.945, 9.741, 9.877], [2.181, 7.198, 8.765], [8.502, 1.518, 5.75], [2.231, 9.53, 6.842], [2.614, 7.844, 4.065], [2.164, 10.43, 2.146], [9.257, 6.054, 8.008], [5.417, 3.218, 0.25], [6.839, 8.638, 1.934], [2.783, 2.104, 4.393], [1.26, 7.442, 1.43], [4.786, 8.533, 7.808], [0.485, 7.163, 6.026], [0.065, 1.509, 0.98], [5.205, 0.382, 1.182]], "Sr": [[8.06, 8.779, 6.99], [10.271, 9.555, 9.972], [0.749, 4.335, 3.049], [5.809, 5.432, 8.639], [8.2, 2.096, 8.959], [4.163, 8.515, 0.213], [8.793, 4.388, 5.623], [3.881, 1.357, 8.758], [4.268, 5.456, 2.148], [4.791, 10.259, 4.828], [0.771, 3.861, 9.803], [8.396, 6.582, 0.345], [7.565, 3.517, 2.53], [2.381, 4.624, 6.621], [8.372, 0.186, 2.723], [0.305, 10.502, 4.511], [6.303, 6.727, 4.711]], "Ti": [[5.634, 3.14, 5.748], [3.212, 2.299, 1.725]]}}, "structure_relaxed_by_dft": {"cubic_cell_side_angstrom": 10.707, "positions_angstrom": {"N": [[1.338, 2.552, 5.24], [5.48, 2.051, 1.547], [3.384, 0.268, 0.984], [10.36, 7.339, 1.862], [3.864, 7.33, 8.684], [0.482, 0.059, 1.723], [1.151, 0.114, 6.794], [10.455, 5.863, 6.753], [3.75, 9.858, 7.533], [7.958, 8.197, 3.218], [1.423, 8.029, 7.325], [3.124, 3.395, 3.253], [2.683, 0.742, 3.422], [2.145, 8.635, 2.507], [7.112, 2.228, 6.452], [7.77, 9.024, 0.511], [5.651, 10.703, 10.311], [5.891, 10.012, 2.39]], "O": [[3.811, 3.572, 0.347], [8.076, 10.35, 8.882], [10.188, 7.949, 4.871], [9.286, 7.446, 8.844], [2.505, 9.12, 5.153], [6.14, 8.568, 8.893], [1.774, 5.653, 8.812], [9.816, 1.969, 6.728], [6.321, 4.555, 0.684], [9.132, 4.795, 9.053], [9.525, 2.363, 1.664], [4.813, 4.311, 6.833], [4.167, 1.95, 5.332], [2.079, 6.047, 1.643], [5.815, 2.906, 9.442], [8.743, 2.211, 4.275], [8.549, 10.619, 5.405], [5.925, 7.291, 1.559], [5.62, 8.276, 6.437], [4.073, 7.213, 3.967], [9.12, 5.689, 3.604], [1.656, 6.685, 4.837], [10.395, 1.403, 10.124], [1.614, 7.88, 10.423], [1.573, 2.632, 7.913], [6.31, 4.27, 4.443], [1.371, 2.626, 1.143], [7.797, 6.079, 7.125]], "Si": [[9.415, 7.311, 3.319], [0.855, 1.776, 6.713], [6.939, 9.722, 9.89], [2.16, 7.191, 8.78], [8.482, 1.496, 5.722], [2.225, 9.545, 6.848], [2.623, 7.864, 4.059], [2.154, 10.454, 2.114], [9.251, 6.057, 7.987], [5.443, 3.224, 0.272], [6.841, 8.61, 1.943], [2.762, 2.148, 4.393], [1.282, 7.44, 1.426], [4.777, 8.522, 7.837], [0.498, 7.153, 6.02], [0.081, 1.558, 0.992], [5.212, 0.371, 1.194]], "Sr": [[8.058, 8.794, 7.015], [10.2, 9.551, 10.07], [0.762, 4.341, 2.96], [5.813, 5.406, 8.635], [8.153, 2.079, 8.917], [4.133, 8.512, 0.279], [8.845, 4.349, 5.631], [3.847, 1.276, 8.886], [4.338, 5.42, 2.209], [4.778, 10.259, 4.82], [0.695, 3.837, 9.749], [8.349, 6.568, 0.315], [7.634, 3.57, 2.545], [2.366, 4.636, 6.64], [8.371, 0.214, 2.702], [0.329, 10.445, 4.48], [6.307, 6.709, 4.779]], "Ti": [[5.621, 3.153, 5.727], [3.254, 2.287, 1.768]]}}, "run_times": ["a learned potential's quench at 7 K/ps in LAMMPS, 4 melts to a run, 4 runs (401 to 402 atoms): 2,554 to 3,685 s each on 4 vCPUs (AMD EPYC).", "a learned potential's quench of 6 small cells in LAMMPS (82 atoms): 161 s on 4 vCPUs (AMD EPYC).", "r²SCAN relaxation, 6 runs (82 atoms): 32 to 178 s each on 16 vCPUs (Intel Xeon).", "r²SCAN single point, 6 runs (82 atoms): 9 to 24 s each on 16 vCPUs (Intel Xeon).", "HSE06 single point, 6 runs (82 atoms): 24 to 58 s each on 16 vCPUs (Intel Xeon)."]}